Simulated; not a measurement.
{"material": "Fm-3m Ni(110) on F-43m TmNiSb(110)", "family": "metals on semiconductors and insulators", "design": {"substrate": "TmNiSb", "film": "Ni", "fit": 1}, "method": "One abrupt interface between two stoichiometric slabs in vacuum, at 0 K, with the film strained to the substrate. Indices are on the axes of each space group's standard setting. Each crystal was relaxed beforehand in r²SCAN+rVV10 in VASP. The learned potential PET-MAD ranked its faces and endings, and with D3 chose the arrangement, and but for magnetic metals and some other magnets set the film's thinning and inner displacements and each slab's far face, which DFT holds as they are. r²SCAN+rVV10 in our DFT code (PAW, 480 eV, dipole correction) relaxed up to 6 Å on each side of the interface, and the same atoms of each slab alone, for up to three pairs of endings. The values are those of the pair with the highest work of separation less the cost of its two cuts, which is the potential's less what the bare slabs gain in DFT. Band edges are those of the unstrained bulk crystals in HSE06, plus any spin–orbit shift from r²SCAN in VASP, lined up by the atoms' potentials in each slab's middle, and followed to the interface along any field there.", "check_against_measurements": {"summary": "The barriers were compared with published measurements on 249 pairs, whatever face was measured and with a pair's two barriers related by its measured gap, and were 0.45 eV off for electrons and 0.53 for holes (root mean square), with the largest misses on wide gaps. Their differences between two substrates under one metal beat predicting none, though for electrons only narrowly without the gaps of over 5 eV, but those between two metals on one substrate didn't: they were 0.44 eV off against 0.38, though 70% of those measured at 0.2 eV or more had the right sign. The works were compared with those of 62 pairs, mostly from liquid drops on ceramics or glass and then raised by 28% (the median by which the solid metals' calculated surface energies exceed their liquids' measured surface tensions), and were 0.76 J/m² too high on average, most of all on nitrides, SiC and diamond, and their differences were worse than predicting none (1.04 against 0.54 J/m²). The dipole is unchecked. Where two metals' barriers were calculated to differ by 0.65 eV or more, the measured difference was typically a third of that, so a ranking of metals is the calculation's, and may not hold in real contacts. The 25 electron barriers that were calculated at 0.6 eV or less, with 1.5 eV or more for holes, were 0.5 eV too low on average. About a fifth of the library was added after this comparison: most of its magnets, ordered alloys and semimetals, every crystal of over 24 atoms, and those with Pr, Nd or a noble gas. Eleven electron barriers with those metals, seven of them Cr's, were then 0.77 eV off, or 0.43 without Cr on BN, which was 2.2 eV too low. Three more were stopped unfinished.", "properties": {"electron barrier": {"bar": "missed, with an error in a change of substrate of 0.63 eV, against a bar of 0.40 and 1.31 for predicting no change", "least_change_taken_as_resolved": "0.65 eV"}, "hole barrier": {"bar": "missed, with an error in a change of substrate of 0.80 eV, against a bar of 0.40 and 1.71 for predicting no change", "least_change_taken_as_resolved": "0.8 eV"}}, "failed": {"a barrier's change between two metals on one substrate": "an error of 0.44 eV, against a bar of 0.40 and 0.38 for predicting no change", "work of separation": "an error in a change of 1.04 J/m², against a bar of 0.45 and 0.54 for predicting no change"}}, "known_limit": "Against measurements of liquid metals on crystals with a gap, this method's works of separation did worse than predicting no change. They are those of ideal, clean faces, and can be many times the measured ones, above all on diamond, SiC and nitrides. Where our DFT code holds a lanthanide's 4f shell in the core, it uses pslibrary's PAW files with an added f projector. That projector was set by agreement with VASP, so a repeat in VASP isn't wholly independent.", "warnings": ["The 4f electrons of Tm are held in the core, as for a trivalent atom, by pslibrary's PAW files with an added f projector that was set by agreement with VASP.", "Nothing tests how far the two crystals would react in time, or whether this interface could be grown. Other faces, endings or oxygen contents can give very different values."], "substrate": {"formula": "TmNiSb", "space_group": "F-43m", "lattice_lengths_A": [6.233, 6.233, 6.233], "face": "(110)", "cells_in_the_ending": 1, "outer_planes_before_relaxing": "TmNiSb, TmNiSb at 2.2 Å", "on_the_relaxed_bare_face": "each element's outermost atom lies at a depth of 0.0 Å for Sb, 0.1 Å for Tm and 0.3 Å for Ni", "hse06_gap_eV": 0.38, "r2scan_rvv10_gap_without_spin_orbit_coupling_eV": 0.36, "spin_orbit_coupling_included": true, "bare_ionisation_energy_eV": 3.91, "bare_electron_affinity_eV": 3.53}, "film": {"formula": "Ni", "space_group": "Fm-3m", "lattice_lengths_A": [3.469, 3.469, 3.469], "face": "(110)", "cells_in_the_ending": 1, "outer_planes_before_relaxing": "Ni, Ni at 1.2 Å, Ni at 2.5 Å", "note": "The lattice lengths are the unstrained crystal's, and the bare levels the strained film's.", "bare_work_function_eV": 4.34}, "fit": "3 cells of Ni(110) on 1 of TmNiSb(110), with [1-1-2] along [1-10], in 27.5 Å² and 60 atoms; the film is strained by +3.7% and +3.7% in the plane and −4.1% along its normal", "values": {"electron_barrier_eV": 0.23, "hole_barrier_eV": 0.15, "work_of_separation_J_per_m2": 3.21, "shortest_distance_across_A": 2.44, "interface_dipole_eV": 0.59}, "standard_errors": {}, "definitions": {"electron_barrier_eV": "The substrate's conduction edge less the Fermi level.", "hole_barrier_eV": "The Fermi level less the substrate's valence edge.", "work_of_separation_J_per_m2": "The energy to part the interface into two relaxed slabs, with the film still strained.", "shortest_distance_across_A": "The shortest distance between an atom of the substrate and one of the film.", "interface_dipole_eV": "How far joining raises the film's levels against the substrate's, from where a common vacuum level puts them."}, "search": ["the learned potential PET-MAD, with D3's dispersion, relaxed 32 placings, and has a work of separation of 3.53 J/m² for this one", "TmNiSb ends, before relaxing and in one cell of its face, in TmNiSb, TmNiSb at 2.2 Å", "the potential has no spin, and was given Y in place of Tm", "in the search, ferromagnetic Ni kept its bulk's structure throughout"], "other_endings": [], "bonding": "shortest distance across 2.44 Å (Ni–Ni, the film's atom first); contacts within 1.17 times their covalent radii and 0.7 Å of both atoms' shortest: Ni–Ni 7.3 per nm² at 2.44–2.51 Å, Ni–Sb 7.3 per nm² at 2.50–2.53 Å, Ni–Tm 18.2 per nm² at 2.81–2.90 Å", "structure": {"cell_A": [[4.408, 0.0, 0.0], [0.0, 6.233, 0.0], [0.0, 0.0, 46.08]], "symbols": "Tm Ni Sb Tm Ni Sb Tm Ni Sb Tm Ni Sb Tm Ni Sb Tm Ni Sb Tm Ni Sb Tm Ni Sb Tm Ni Sb Tm Ni Sb Ni Ni Ni Ni Ni Ni Ni Ni Ni Ni Ni Ni Ni Ni Ni Ni Ni Ni Ni Ni Ni Ni Ni Ni Ni Ni Ni Ni Ni Ni", "substrate_atoms": 30, "positions_from_the_learned_potential_A": [[2.2, 3.17, 6.77], [4.4, 1.49, 6.97], [2.2, 0.06, 6.71], [0.0, 0.0, 9.05], [2.2, 4.65, 9.04], [4.41, 3.13, 9.02], [2.2, 3.12, 11.29], [0.0, 1.56, 11.29], [2.2, 0.0, 11.29], [4.41, 0.0, 13.49], [2.2, 4.67, 13.49], [0.0, 3.12, 13.49], [2.2, 3.12, 15.7], [0.0, 1.56, 15.7], [2.2, 0.0, 15.7], [0.0, 0.0, 17.9], [2.2, 4.67, 17.9], [4.41, 3.12, 17.9], [2.2, 3.12, 20.1], [4.41, 1.56, 20.1], [2.2, 0.0, 20.1], [0.0, 6.23, 22.37], [2.21, 4.68, 22.33], [4.41, 3.11, 22.33], [2.2, 3.14, 24.54], [0.01, 1.53, 24.57], [2.21, 0.01, 24.65], [0.0, 0.13, 27.03], [2.23, 4.64, 26.94], [4.36, 3.22, 26.67], [0.0, 0.08, 39.37], [2.21, 0.08, 38.19], [0.0, 0.08, 37.01], [0.74, 4.23, 35.84], [0.0, 0.08, 34.66], [2.21, 0.08, 33.49], [0.0, 0.08, 32.31], [2.21, 0.08, 31.13], [0.0, 0.08, 29.96], [2.21, 0.08, 28.78], [1.47, 2.15, 39.37], [3.68, 2.15, 38.19], [1.47, 2.15, 37.01], [2.21, 0.08, 35.84], [1.47, 2.15, 34.66], [3.68, 2.15, 33.49], [1.47, 2.15, 32.31], [3.68, 2.15, 31.13], [1.47, 2.15, 29.96], [3.68, 2.15, 28.78], [2.94, 4.23, 39.37], [0.74, 4.23, 38.19], [2.94, 4.23, 37.01], [3.68, 2.15, 35.84], [2.94, 4.23, 34.66], [0.74, 4.23, 33.49], [2.94, 4.23, 32.31], [0.74, 4.23, 31.13], [2.94, 4.23, 29.96], [0.74, 4.23, 28.78]], "relaxed_positions_A": [[2.2, 3.17, 6.77], [4.4, 1.49, 6.97], [2.2, 0.06, 6.71], [0.0, 0.0, 9.05], [2.2, 4.65, 9.04], [4.41, 3.13, 9.02], [2.2, 3.12, 11.29], [0.0, 1.56, 11.29], [2.2, 0.0, 11.29], [4.41, 0.0, 13.49], [2.2, 4.67, 13.49], [0.0, 3.12, 13.49], [2.2, 3.12, 15.7], [0.0, 1.56, 15.7], [2.2, 0.0, 15.7], [0.0, 0.0, 17.9], [2.2, 4.67, 17.9], [4.41, 3.12, 17.9], [2.2, 3.12, 20.1], [4.41, 1.56, 20.1], [2.2, 0.0, 20.1], [0.0, 6.23, 22.35], [2.21, 4.68, 22.33], [4.41, 3.11, 22.32], [2.2, 3.12, 24.52], [0.01, 1.54, 24.54], [2.21, 0.0, 24.62], [-0.0, 0.12, 26.99], [2.23, 4.66, 26.86], [4.38, 3.21, 26.61], [0.0, 0.08, 39.41], [2.21, 0.08, 38.24], [0.0, 0.08, 37.06], [0.74, 4.23, 35.88], [0.0, 0.08, 34.71], [2.21, 0.07, 33.5], [0.0, 0.07, 32.31], [2.21, 0.08, 31.11], [0.0, 0.09, 29.88], [2.22, 0.06, 28.76], [1.47, 2.15, 39.41], [3.67, 2.15, 38.24], [1.47, 2.15, 37.06], [2.21, 0.08, 35.88], [1.47, 2.15, 34.71], [3.67, 2.15, 33.51], [1.47, 2.16, 32.29], [3.67, 2.15, 31.11], [1.46, 2.13, 29.87], [3.64, 2.16, 28.76], [2.94, 4.23, 39.41], [0.74, 4.23, 38.24], [2.94, 4.23, 37.06], [3.67, 2.15, 35.88], [2.94, 4.23, 34.71], [0.74, 4.23, 33.5], [2.94, 4.23, 32.29], [0.73, 4.23, 31.11], [2.94, 4.25, 29.86], [0.77, 4.26, 28.77]], "largest_force_eV_per_A": 0.036}, "run_times": ["structure search with the learned potential PET-MAD and D3 (60 atoms): 84 s on 16 vCPUs (AMD EPYC).", "r²SCAN+rVV10 potentials and edges of a bulk crystal in our DFT code (3 atoms): 7 s on 16 vCPUs (AMD EPYC).", "HSE06 band edges of a bulk crystal in our DFT code (3 atoms): 15 s on 16 vCPUs (AMD EPYC).", "r²SCAN+rVV10 relaxation of a slab in our DFT code, 3 runs (30 to 60 atoms): 87 to 468 s each on 16 vCPUs (AMD EPYC).", "r²SCAN+rVV10 single point of a slab in our DFT code, 3 runs (30 to 60 atoms): 52 to 903 s each on 16 vCPUs (AMD EPYC, Intel Xeon)."]}